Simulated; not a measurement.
{"series": "Adsorption of NH3 on β-Ga₂O₃(010)", "what_changes": "how the surface is ended", "about": "These values are gathered from the members' own records, and the series may have further members that aren't given here. A pair of members is compared in the methods that have both. The methods disagree on it if two put it in opposite orders, each by more than any stated margin, and it's otherwise too close to tell if one is within that margin. Signs are counted likewise. A percentage is null where the mean size is within the margin. Agreement between methods doesn't show that they're right.", "quantities": [{"quantity": "adsorption energy, in eV", "methods_and_checks": ["Plane-wave PAW DFT, with one adsorbate in a periodic slab's cell. A learned potential proposed the poses, r²SCAN+rVV10 relaxed the best, and the other functionals took its lowest structure, which they relaxed again on metals and left as it was elsewhere, so another form may be lower in them. Each value is for the lowest structure found in which the adsorbate stays whole, counted from the clean slab and the free adsorbate, and is negative for binding. A member that reacted in every start, or in effect in its lowest structure, is missing. Reactions weren't searched for and no barrier was calculated, so a member with no remark on a lower product may be only metastable too. Members can also differ in their cell, as each one's coverage shows, and unlike surfaces in their slab's thickness and in how fully they're ended."], "members": [{"member": "bare β-Ga₂O₃(010)", "note": "0.7 per nm²; N bonded to the surface's Ga at 2.00 Å, hydrogen-bonded; counted from a metastable form of the clean slab", "r²SCAN+rVV10": -2.01, "rev-vdW-DF2": -1.82, "RPBE-D3": -1.67, "HSE06-D3": -1.96, "ωB97M-V": -1.96}, {"member": "fluorinated β-Ga₂O₃(010), with 2.9 terminal F and 8.7 bridging F per nm²", "note": "0.7 per nm²; N bonded to the surface's Ga at 1.97 Å, hydrogen-bonded, with 1 Ga–F bond of the slab opened; counted from a metastable form of the clean slab; its class is unchecked against measurements", "r²SCAN+rVV10": -2.2, "rev-vdW-DF2": -1.99, "RPBE-D3": -1.8, "HSE06-D3": -2.16, "ωB97M-V": -2.12}, {"member": "hydroxylated β-Ga₂O₃(010), with 5.8 terminal OH and 5.8 bridging OH per nm²", "note": "0.7 per nm²; N bonded to the surface's Ga at 2.10 Å, hydrogen-bonded; counted from a metastable form of the clean slab; its class is unchecked against measurements", "r²SCAN+rVV10": -1.2, "rev-vdW-DF2": -1.04, "RPBE-D3": -1.03, "HSE06-D3": -1.09, "ωB97M-V": -1.14}], "agreement": {"margin": 0.05, "all methods": {"on_each_member's_sign": {"agree": 3, "disagree": 0}, "on_each_pair's_order": {"agree": 3, "disagree": 0}}, "rev-vdW-DF2 against r²SCAN+rVV10": {"on_each_member's_sign": {"agree": 3, "disagree": 0}, "on_each_pair's_order": {"agree": 3, "disagree": 0}, "mean_difference": 0.187, "mean_absolute_difference_as_percent_of_the_mean_size": 10.4, "mean_absolute_difference_in_changes_between_members_as_percent_of_their_mean_size": 5.0}, "RPBE-D3 against r²SCAN+rVV10": {"on_each_member's_sign": {"agree": 3, "disagree": 0}, "on_each_pair's_order": {"agree": 3, "disagree": 0}, "mean_difference": 0.303, "mean_absolute_difference_as_percent_of_the_mean_size": 16.8, "mean_absolute_difference_in_changes_between_members_as_percent_of_their_mean_size": 23.0}, "HSE06-D3 against r²SCAN+rVV10": {"on_each_member's_sign": {"agree": 3, "disagree": 0}, "on_each_pair's_order": {"agree": 3, "disagree": 0}, "mean_difference": 0.0667, "mean_absolute_difference_as_percent_of_the_mean_size": 3.7, "mean_absolute_difference_in_changes_between_members_as_percent_of_their_mean_size": 7.0}, "ωB97M-V against r²SCAN+rVV10": {"on_each_member's_sign": {"agree": 3, "disagree": 0}, "on_each_pair's_order": {"agree": 3, "disagree": 0}, "mean_difference": 0.0633, "mean_absolute_difference_as_percent_of_the_mean_size": 3.5, "mean_absolute_difference_in_changes_between_members_as_percent_of_their_mean_size": 3.0}}}]}